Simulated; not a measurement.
{"material": "P-6m2 NbN(10-10) on R3m InSe(0001)", "family": "metals on semiconductors and insulators", "design": {"substrate": "InSe R3m", "film": "NbN P-6m2", "fit": 1}, "method": "One abrupt interface between two stoichiometric slabs in vacuum, at 0 K, with the film strained to the substrate. Indices are on the axes of each space group's standard setting. Each crystal was relaxed beforehand in r²SCAN+rVV10 in VASP. The learned potential PET-MAD ranked its faces and endings, and with D3 chose the arrangement, and but for magnetic metals and some other magnets set the film's thinning and inner displacements and each slab's far face, which DFT holds as they are. r²SCAN+rVV10 in our DFT code (PAW, 480 eV, dipole correction) relaxed up to 6 Å on each side of the interface, and the same atoms of each slab alone, for up to three pairs of endings. The values are those of the pair with the highest work of separation less the cost of its two cuts, which is the potential's less what the bare slabs gain in DFT. Band edges are those of the unstrained bulk crystals in HSE06, plus any spin–orbit shift from r²SCAN in VASP, lined up by the atoms' potentials in each slab's middle, and followed to the interface along any field there.", "check_against_measurements": {"summary": "The barriers were compared with published measurements on 249 pairs, whatever face was measured and with a pair's two barriers related by its measured gap, and were 0.45 eV off for electrons and 0.53 for holes (root mean square), with the largest misses on wide gaps. Their differences between two substrates under one metal beat predicting none, though for electrons only narrowly without the gaps of over 5 eV, but those between two metals on one substrate didn't: they were 0.44 eV off against 0.38, though 70% of those measured at 0.2 eV or more had the right sign. The works were compared with those of 62 pairs, mostly from liquid drops on ceramics or glass and then raised by 28% (the median by which the solid metals' calculated surface energies exceed their liquids' measured surface tensions), and were 0.76 J/m² too high on average, most of all on nitrides, SiC and diamond, and their differences were worse than predicting none (1.04 against 0.54 J/m²). The dipole is unchecked. Where two metals' barriers were calculated to differ by 0.65 eV or more, the measured difference was typically a third of that, so a ranking of metals is the calculation's, and may not hold in real contacts. The 25 electron barriers that were calculated at 0.6 eV or less, with 1.5 eV or more for holes, were 0.5 eV too low on average. About a fifth of the library was added after this comparison: most of its magnets, ordered alloys and semimetals, every crystal of over 24 atoms, and those with Pr, Nd or a noble gas. Eleven electron barriers with those metals, seven of them Cr's, were then 0.77 eV off, or 0.43 without Cr on BN, which was 2.2 eV too low. Three more were stopped unfinished.", "properties": {"electron barrier": {"bar": "missed, with an error in a change of substrate of 0.63 eV, against a bar of 0.40 and 1.31 for predicting no change", "least_change_taken_as_resolved": "0.65 eV"}, "hole barrier": {"bar": "missed, with an error in a change of substrate of 0.80 eV, against a bar of 0.40 and 1.71 for predicting no change", "least_change_taken_as_resolved": "0.8 eV"}}, "failed": {"a barrier's change between two metals on one substrate": "an error of 0.44 eV, against a bar of 0.40 and 0.38 for predicting no change", "work of separation": "an error in a change of 1.04 J/m², against a bar of 0.45 and 0.54 for predicting no change"}}, "warnings": ["Nothing tests how far the two crystals would react in time, or whether this interface could be grown. Other faces, endings or oxygen contents can give very different values."], "caution": "Some of these results are doubtful; see the notes after them.", "substrate": {"formula": "InSe", "space_group": "R3m", "lattice_lengths_A": [4.022, 4.022, 25.297], "face": "(0001)", "cells_in_the_ending": 1, "outer_planes_before_relaxing": "Se, In at 1.3 Å", "on_the_relaxed_bare_face": "each element's outermost atom lies at a depth of 0.0 Å for Se and 1.3 Å for In", "hse06_gap_eV": 1.12, "r2scan_rvv10_gap_without_spin_orbit_coupling_eV": 0.8, "spin_orbit_coupling_included": true, "bare_ionisation_energy_eV": 5.68, "bare_electron_affinity_eV": 4.55}, "film": {"formula": "NbN", "space_group": "P-6m2", "lattice_lengths_A": [2.948, 2.948, 2.873], "face": "(10-10)", "cells_in_the_ending": 1, "outer_planes_before_relaxing": "N, Nb at 0.9 Å, N at 2.6 Å", "on_the_relaxed_bare_face": "each element's outermost atom lies at a depth of 0.0 Å for N and 0.6 Å for Nb", "note": "The lattice lengths are the unstrained crystal's, and the bare levels the strained film's.", "bare_work_function_eV": 5.6}, "fit": "5 cells of NbN(10-10) on 3 of InSe(0001), with [1-213] along [1-210], in 42.0 Å² and 86 atoms; the film is strained by +2.0% and −2.7% in the plane and +0.3% along its normal", "values": {"electron_barrier_eV": 1.02, "hole_barrier_eV": 0.11, "work_of_separation_J_per_m2": 0.31, "shortest_distance_across_A": 3.24, "interface_dipole_eV": 0.03}, "standard_errors": {"electron_barrier_eV": 0.2, "hole_barrier_eV": 0.2, "interface_dipole_eV": 0.2}, "definitions": {"electron_barrier_eV": "The substrate's conduction edge less the Fermi level.", "hole_barrier_eV": "The Fermi level less the substrate's valence edge.", "work_of_separation_J_per_m2": "The energy to part the interface into two relaxed slabs, with the film still strained.", "shortest_distance_across_A": "The shortest distance between an atom of the substrate and one of the film.", "interface_dipole_eV": "How far joining raises the film's levels against the substrate's, from where a common vacuum level puts them.", "standard_errors": "Rough allowances for tied endings, a field in a slab, charge in r²SCAN's bands or a semimetal's gap on the k-mesh. They aren't statistical, and leave out the method's own error."}, "search": ["the learned potential PET-MAD, with D3's dispersion, relaxed 32 placings, and has a work of separation of 0.33 J/m² for this one", "InSe ends, before relaxing and in one cell of its face, in Se, In at 1.3 Å", "NbN ends, before relaxing and in one cell of its face, in N, Nb at 0.9 Å, N at 2.6 Å"], "other_endings": [], "bonding": "shortest distance across 3.24 Å (N–Se, the film's atom first); contacts within 1.17 times their covalent radii and 0.7 Å of both atoms' shortest: none", "structure": {"cell_A": [[4.022, 0.0, 0.0], [-2.011, 10.449, 0.0], [0.0, 0.0, 50.4]], "symbols": "Se In In Se Se In In Se Se In In Se Se In In Se Se In In Se Se In In Se Se In In Se Se In In Se Se In In Se Nb N Nb N Nb N Nb N Nb N Nb N Nb N Nb N Nb N Nb N Nb N Nb N Nb N Nb N Nb N Nb N Nb N Nb N Nb N Nb N Nb N Nb N Nb N Nb N Nb N", "substrate_atoms": 36, "positions_from_the_learned_potential_A": [[2.02, 3.49, 7.13], [0.0, 2.33, 8.41], [-0.0, 2.32, 11.2], [4.02, 0.0, 12.47], [-0.0, 2.32, 15.58], [2.01, 1.16, 16.85], [2.01, 1.16, 19.63], [0.0, 2.32, 20.9], [2.01, 1.16, 24.01], [4.02, 0.0, 25.28], [1.99, 3.49, 28.07], [2.01, 1.18, 29.34], [0.0, 6.97, 7.13], [2.02, 5.81, 8.41], [2.01, 5.81, 11.2], [2.01, 3.48, 12.47], [2.01, 5.81, 15.58], [0.0, 4.64, 16.85], [0.0, 4.64, 19.63], [2.01, 5.81, 20.9], [-0.0, 4.64, 24.01], [2.01, 3.48, 25.27], [0.04, 6.96, 28.06], [-0.03, 4.64, 29.33], [0.0, 0.01, 7.13], [0.0, 9.29, 8.41], [0.0, 9.29, 11.2], [0.0, 6.97, 12.47], [-0.0, 9.29, 15.58], [2.01, 8.13, 16.85], [2.01, 8.13, 19.63], [0.0, 9.29, 20.9], [2.01, 8.13, 24.01], [0.0, 6.96, 25.27], [0.01, 0.01, 28.07], [2.07, 8.12, 29.31], [-0.65, 8.35, 43.27], [-0.65, 10.44, 42.4], [-1.66, 9.39, 40.73], [0.35, 1.03, 39.86], [-0.65, 8.35, 38.15], [-0.65, 10.43, 37.29], [-1.66, 9.39, 35.59], [0.36, 1.03, 34.74], [1.36, 10.43, 32.99], [-0.66, 10.42, 32.37], [1.36, 2.08, 43.27], [1.36, 4.17, 42.4], [0.35, 3.12, 40.73], [0.35, 5.21, 39.86], [1.36, 2.08, 38.15], [1.36, 4.16, 37.29], [0.36, 3.12, 35.58], [0.36, 5.21, 34.73], [-0.65, 4.16, 32.97], [1.37, 4.16, 32.35], [1.36, 10.44, 43.27], [3.37, 2.08, 42.4], [2.36, 1.03, 40.73], [2.36, 3.12, 39.86], [1.36, 10.44, 38.15], [3.37, 2.07, 37.29], [2.37, 1.03, 35.59], [2.37, 3.12, 34.73], [1.36, 2.07, 32.97], [3.38, 2.07, 32.35], [1.36, 6.26, 43.27], [1.36, 8.35, 42.4], [0.35, 7.3, 40.73], [0.35, 9.39, 39.86], [1.36, 6.26, 38.15], [1.36, 8.34, 37.29], [0.36, 7.3, 35.59], [0.35, 9.39, 34.74], [-0.66, 8.34, 32.99], [1.35, 8.34, 32.38], [-0.65, 4.17, 43.27], [-0.65, 6.26, 42.4], [2.36, 5.21, 40.73], [2.36, 7.3, 39.86], [-0.65, 4.17, 38.15], [-0.65, 6.25, 37.29], [2.37, 5.21, 35.59], [2.37, 7.3, 34.74], [1.36, 6.25, 32.98], [-0.65, 6.26, 32.36]], "relaxed_positions_A": [[2.02, 3.49, 7.13], [0.0, 2.33, 8.41], [0.0, 2.32, 11.2], [4.02, 0.0, 12.47], [0.0, 2.32, 15.58], [2.01, 1.16, 16.85], [2.01, 1.16, 19.63], [0.0, 2.32, 20.9], [2.01, 1.16, 24.01], [4.02, 0.0, 25.27], [1.98, 3.48, 28.05], [2.0, 1.17, 29.32], [0.0, 6.97, 7.13], [2.02, 5.81, 8.41], [2.01, 5.81, 11.2], [2.01, 3.48, 12.47], [2.01, 5.81, 15.58], [0.0, 4.64, 16.85], [0.0, 4.64, 19.63], [2.01, 5.81, 20.9], [0.0, 4.64, 24.01], [2.01, 3.49, 25.27], [0.02, 6.95, 28.04], [-0.03, 4.64, 29.32], [0.0, 0.01, 7.13], [0.0, 9.29, 8.41], [0.0, 9.29, 11.2], [0.0, 6.97, 12.47], [0.0, 9.29, 15.58], [2.01, 8.13, 16.85], [2.01, 8.13, 19.63], [0.0, 9.29, 20.9], [2.01, 8.13, 24.01], [0.0, 6.96, 25.27], [-0.0, 0.01, 28.05], [2.05, 8.13, 29.29], [-0.65, 8.35, 43.32], [-0.65, 10.44, 42.46], [-1.66, 9.39, 40.78], [0.35, 1.03, 39.91], [-0.65, 8.34, 38.2], [-0.65, 10.43, 37.35], [-1.65, 9.39, 35.64], [0.36, 1.03, 34.78], [1.36, 10.43, 33.03], [-0.65, 10.42, 32.43], [1.36, 2.08, 43.32], [1.36, 4.17, 42.46], [0.36, 3.12, 40.78], [0.35, 5.21, 39.91], [1.36, 2.07, 38.2], [1.37, 4.16, 37.35], [0.36, 3.12, 35.63], [0.36, 5.21, 34.78], [-0.64, 4.16, 33.0], [1.38, 4.16, 32.42], [1.36, 10.44, 43.32], [3.37, 2.08, 42.46], [2.37, 1.03, 40.78], [2.37, 3.12, 39.91], [1.36, 10.43, 38.2], [3.38, 2.07, 37.35], [2.37, 1.03, 35.63], [2.37, 3.12, 34.78], [1.37, 2.08, 33.01], [3.38, 2.07, 32.41], [1.36, 6.26, 43.32], [1.36, 8.35, 42.46], [0.36, 7.3, 40.78], [0.35, 9.39, 39.91], [1.36, 6.25, 38.2], [1.37, 8.34, 37.35], [0.36, 7.3, 35.63], [0.36, 9.39, 34.79], [-0.64, 8.34, 33.03], [1.35, 8.35, 32.45], [-0.65, 4.17, 43.32], [-0.65, 6.26, 42.46], [2.37, 5.21, 40.78], [2.37, 7.3, 39.91], [-0.65, 4.16, 38.2], [-0.65, 6.25, 37.35], [2.37, 5.21, 35.63], [2.37, 7.29, 34.79], [1.37, 6.25, 33.03], [-0.64, 6.26, 32.42]], "largest_force_eV_per_A": 0.022}, "notes_on_the_results": {"known_limit": "Against measurements of liquid metals on crystals with a gap, this method's works of separation did worse than predicting no change. They are those of ideal, clean faces, and can be many times the measured ones, above all on diamond, SiC and nitrides. Our DFT code often warns that a k-mesh, which is shifted off Γ, lacks the crystal's symmetry. For 107 bulk crystals with that warning, the HSE06 gaps were within 0.1 eV of VASP's. Its effect on the slabs is untested. ", "warnings": ["The Fermi level has reached r²SCAN's own valence band, whose carriers hold it back, so the barriers are less sure. The edges are read just behind the relaxed atoms."]}, "run_times": ["structure search with the learned potential PET-MAD and D3 (86 atoms): 116 s on 16 vCPUs (AMD EPYC).", "r²SCAN+rVV10 potentials and edges of a bulk crystal in our DFT code (4 atoms): 8 s on 16 vCPUs (Intel Xeon).", "HSE06 band edges of a bulk crystal in our DFT code (4 atoms): 13 s on 16 vCPUs (AMD EPYC).", "r²SCAN+rVV10 relaxation of a slab in our DFT code, 3 runs (36 to 86 atoms): 20 to 166 s each on 16 vCPUs (AMD EPYC).", "r²SCAN+rVV10 single point of a slab in our DFT code, 3 runs (36 to 86 atoms): 38 to 354 s each on 16 vCPUs (AMD EPYC, Intel Xeon)."]}